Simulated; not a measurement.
{"formula": "Sc4MgRu3", "space_group": "P4/mmm", "property": "Bader charges", "method": {"name": "r²SCAN, with Bader's analysis of the density", "program": "our DFT code", "known_error": "In our tests on over 100 crystals, our DFT code's and VASP's mean charges of an element differed by 0.01 e in the median, and by about 0.3 e at most, in perchlorates, where our DFT code's match a calculation with all the electrons."}, "notes": ["Sites are numbered by element in the order of the structure's list, and are given only where an element's atoms differ by 0.05 e or more.", "A Bader charge is not an oxidation state: in a salt it's usually smaller, and in an alloy it also counts how the atoms share the space.", "Our own script averages the atoms' charges, and gives any maximum of the density on a bond between two like atoms of a non-metal or metalloid to those atoms.", "Electrons between the atoms, as in an electride, count as an atom's unless the density has a maximum there."], "structure": {"cell": {"a": 3.229, "c": 13.993}, "sites": [["Sc", "2g", 0, 0, 0.1669], ["Sc", "2g", 0, 0, 0.3878], ["Mg", "1c", 0.5, 0.5, 0], ["Ru", "1d", 0.5, 0.5, 0.5], ["Ru", "2h", 0.5, 0.5, 0.2683]], "relaxed_in": "r²SCAN", "starting_structure": "a guess, made by putting other elements into another crystal's structure, and relaxing or resizing it with learned potentials"}, "values": {"mean_charges_e": {"Sc": 1.42, "Mg": -0.04, "Ru": -1.88}, "charges_of_unlike_sites_e": {"Sc1": 1.33, "Sc2": 1.5, "Ru1": -1.56, "Ru2": -2.03}, "mean_basin_volumes_Å3": {"Sc": 11.4, "Mg": 22.8, "Ru": 25.8}}, "ground_state": {"method": "r²SCAN", "program": "our DFT code", "energy_above_hull_meV_per_atom": 0, "magnetic_order": "none"}, "run_times": {"this_property": ["Our DFT code, r²SCAN single point with Bader charges (8 atoms, 676 k-points): 27 s on 4 vCPUs (AMD EPYC)."]}}